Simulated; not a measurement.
{"series": "Adsorption of the compounds MCl4 on a free monolayer of MoS₂, beyond DFT", "what_changes": "the central atom M", "about": "These values are gathered from the members' own records, and the series may have further members that aren't given here. A pair of members is compared in the methods that have both. The methods disagree on it if two put it in opposite orders, each by more than any stated margin, and it's otherwise too close to tell if one is within that margin. Signs are counted likewise. A percentage is null where the mean size is within the margin. Agreement between methods doesn't show that they're right.", "quantities": [{"quantity": "adsorption energy, in eV", "methods_and_checks": ["Plane-wave PAW DFT, with one adsorbate in a periodic slab's cell. A learned potential proposed the poses, r²SCAN+rVV10 relaxed the best, and the other functionals took its lowest structure, which they relaxed again on metals and left as it was elsewhere, so another form may be lower in them. Each value is for the lowest structure found in which the adsorbate stays whole, counted from the clean slab and the free adsorbate, and is negative for binding. A member that reacted in every start, or in effect in its lowest structure, is missing. Reactions weren't searched for and no barrier was calculated, so a member with no remark on a lower product may be only metastable too. Members can also differ in their cell, as each one's coverage shows, and unlike surfaces in their slab's thickness and in how fully they're ended. The methods beyond DFT are single points on r²SCAN+rVV10's structures. The RPA takes the whole slab and PBEsol's orbitals, and rSE adds renormalised single excitations. A CCSD(T)-corrected value is RPA+rSE's on the slab, or failing that r²SCAN+rVV10's, plus CCSD(T)'s difference from it on a capped cluster."], "members": [{"member": "SiCl4", "note": "0.7 per nm²; no bond to the surface; in r²SCAN+rVV10 its class is unchecked against measurements; in RPA+rSE its class is unchecked against measurements", "RPA+rSE": -0.38, "RPA": -0.33, "r²SCAN+rVV10": -0.38, "rev-vdW-DF2": -0.37, "RPBE-D3": -0.42, "HSE06-D3": -0.62, "ωB97M-V": -0.47}, {"member": "TiCl4", "note": "0.7 per nm²; no bond to the surface; in r²SCAN+rVV10 its class is unchecked against measurements; in RPA+rSE its class is unchecked against measurements", "RPA+rSE": -0.45, "RPA": -0.39, "r²SCAN+rVV10": -0.41, "rev-vdW-DF2": -0.4, "RPBE-D3": -0.48, "HSE06-D3": -0.71, "ωB97M-V": -0.51}, {"member": "ZrCl4", "note": "0.7 per nm²; no bond to the surface; in r²SCAN+rVV10 its class is unchecked against measurements; in RPA+rSE its class is unchecked against measurements", "RPA+rSE": -0.47, "RPA": -0.41, "r²SCAN+rVV10": -0.44, "rev-vdW-DF2": -0.42, "RPBE-D3": -0.49, "HSE06-D3": -0.77, "ωB97M-V": -0.55}, {"member": "HfCl4", "note": "0.7 per nm²; no bond to the surface; in r²SCAN+rVV10 its class is unchecked against measurements; in RPA+rSE its class is unchecked against measurements", "RPA+rSE": -0.46, "RPA": -0.4, "r²SCAN+rVV10": -0.44, "rev-vdW-DF2": -0.42, "RPBE-D3": -0.49, "HSE06-D3": -0.76, "ωB97M-V": -0.54}], "agreement": {"margin": 0.05, "all methods": {"on_each_member's_sign": {"agree": 4, "disagree": 0}, "on_each_pair's_order": {"agree": 0, "disagree": 0, "too_close_to_tell": 6}}, "RPA against RPA+rSE": {"on_each_member's_sign": {"agree": 4, "disagree": 0}, "on_each_pair's_order": {"agree": 3, "disagree": 0, "too_close_to_tell": 3}, "mean_difference": 0.0575, "mean_absolute_difference_as_percent_of_the_mean_size": 13.1, "mean_absolute_difference_in_changes_between_members_as_percent_of_their_mean_size": null}, "r²SCAN+rVV10 against RPA+rSE": {"on_each_member's_sign": {"agree": 4, "disagree": 0}, "on_each_pair's_order": {"agree": 2, "disagree": 0, "too_close_to_tell": 4}, "mean_difference": 0.0225, "mean_absolute_difference_as_percent_of_the_mean_size": 5.1, "mean_absolute_difference_in_changes_between_members_as_percent_of_their_mean_size": null}, "rev-vdW-DF2 against RPA+rSE": {"on_each_member's_sign": {"agree": 4, "disagree": 0}, "on_each_pair's_order": {"agree": 0, "disagree": 0, "too_close_to_tell": 6}, "mean_difference": 0.0375, "mean_absolute_difference_as_percent_of_the_mean_size": 8.5, "mean_absolute_difference_in_changes_between_members_as_percent_of_their_mean_size": null}, "RPBE-D3 against RPA+rSE": {"on_each_member's_sign": {"agree": 4, "disagree": 0}, "on_each_pair's_order": {"agree": 3, "disagree": 0, "too_close_to_tell": 3}, "mean_difference": -0.03, "mean_absolute_difference_as_percent_of_the_mean_size": 6.8, "mean_absolute_difference_in_changes_between_members_as_percent_of_their_mean_size": null}, "HSE06-D3 against RPA+rSE": {"on_each_member's_sign": {"agree": 4, "disagree": 0}, "on_each_pair's_order": {"agree": 3, "disagree": 0, "too_close_to_tell": 3}, "mean_difference": -0.275, "mean_absolute_difference_as_percent_of_the_mean_size": 62.5, "mean_absolute_difference_in_changes_between_members_as_percent_of_their_mean_size": null}, "ωB97M-V against RPA+rSE": {"on_each_member's_sign": {"agree": 4, "disagree": 0}, "on_each_pair's_order": {"agree": 2, "disagree": 0, "too_close_to_tell": 4}, "mean_difference": -0.0775, "mean_absolute_difference_as_percent_of_the_mean_size": 17.6, "mean_absolute_difference_in_changes_between_members_as_percent_of_their_mean_size": null}}}]}